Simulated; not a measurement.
{"film": "amorphous In–Ga oxide (In:Ga = 1:1)", "defect": "one H in an oxygen vacancy", "series": "Single H atoms in oxygen vacancies in amorphous In–Ga oxide (In:Ga = 1:1), from site to site", "method": "Plane-wave PAW DFT in our DFT code, at the one k-point (¼, ¼, ¼) and at the film's own fixed lattice. r²SCAN found the structures, with the middle of a smooth cutoff at 330 eV in the searches and then at 540 eV. HSE06, DD-PBE0 and HISS are single points at those structures, at 510 eV. DD-PBE0 has 1/ε∞ = 0.275 of exact exchange, by the film's calculated ε∞, and HISS is a double range-separated hybrid. An even number of electrons was relaxed without spin, and then tested for a lower magnetic state in r²SCAN, but in the hybrids only at saddles with a narrow gap. \"HSE06, relaxed\" is no single point, but has each structure converged again in HSE06. At each charge DFT relaxed starting structures about the site, and for a full shell that stayed there a learned potential proposed more. The lowest form at the site was taken, which needn't be the lowest in the cell. Where hops were searched, it then settled, step by step, into any lower minimum that it reaches with its electrons kept, either over less than 0.2 eV or, if that minimum is no hop away, by a way no higher than its lowest hop. Values are for the settled form unless they say otherwise. Only forms with the H on metal were searched, and a hydroxyl beside trapped electrons may lie lower. Further electrons count as the defect's if a metal within 4.2 Å of the H has a good share of them, so their trap may be a new bond beside it. Some starts at −1 moved metals or an O by 1 to 3 Å to make room for one, and how fast such a form arises is unknown. The learned potential followed up only the first round of those starts, and only where that gave a new or lower form. A hop moves an O or H by over 1.5 Å to another site, or changes what an H is bonded to. It keeps any trapped electrons at every minimum and saddle on its way, and in r²SCAN has a barrier back of at least 0.15 eV. Its barrier is r²SCAN's highest saddle over the start, with no zero-point energy or correction for images. Where it has several, those within 0.1 eV of that one were tested too, and some lower ones, as where its prefactor is large. Its rate adds the waiting time over any of them that lengthens the wait by a quarter or more in some method. An untested one may still be the slowest. A rate is along that one way, and counts no time in any minimum but the start. A hop's end may fall further. A single hop may be undone, so these aren't the activation energies of diffusion. Climbing-image nudged elastic bands (NEBs) ran towards the likeliest neighbouring minima. A saddle was sought at each hump, and any that converged was relaxed down both sides, until saddles, or NEBs with no hump, joined the two ends, or a few rounds had run. The lowest hops found are given, with each sort of end in turn. Rates are from harmonic transition-state theory with quantum modes and no thermal expansion, times Skodje and Truhlar's tunnelling factor for a parabolic barrier. A prefactor is one saddle's rate divided by exp(−barrier/kT), so it includes the zero-point energy, which the barrier leaves out. Every method's rate has r²SCAN's prefactor, in which any other mode within 15 cm⁻¹ of zero counts as 15. The modes are the whole cell's, at the lower cutoff. Structures and charges are r²SCAN's. In, Ga and Zn count as bonded to O within 2.65, 2.35 and 2.5 Å, and to H within 2.45, 2.2 and 2.25. A bond to O is broken or made if it passes that by 0.15 Å on both sides. Coordinates are in Å from the O, the vacant site, the H or the middle of two H.", "film's_making": "The film is modelled by 8 cubic, periodic and stoichiometric cells of 180 atoms, with no surface and no hydrogen of their own. A learned potential cooled each from a melt, at 10 K/ps from 1,900 to 700 K, at no pressure. r²SCAN relaxed the cells to zero pressure, though a cube keeps a shear stress of about 1 GPa, and aged them: it put a vacancy (neutral, and +2) or a proton at each O, or a hydride beside each metal atom, relaxed, undid that and relaxed again, and kept any form that was over 0.04 eV lower with no O–O or metal–metal bond. A wider search can still find lower ones. A sputtered or ALD film isn't made so, and its structure may differ.", "known_errors": "At 34 sites r²SCAN's search was repeated with twice the effort and another seed. Of their 50 lowest barriers, 37 stayed within 0.05 eV. The rest moved by a median of 24%, and three several-fold, mostly as the defect began in another form. At the full cutoff and with opposite finite differences, 12 hops' r²SCAN prefactors moved by 0.08 of a decade (root mean square; 20%), but the harmonic approximation itself wasn't tested. Converged again in cells eight times as large, in r²SCAN at the lower cutoff, 61 barriers moved by 0.10 eV (root mean square; 12% of their mean), and most where the defect rearranges the film widely. Nine more had saddles whose filled level lay over r²SCAN's conduction edge or within 0.3 eV of it, and at least four of those ionised. Even with their electrons kept at the defect, the nine fell by 25% on average (17% in HSE06 at those structures), and two by over 75%. At the same structures, 31 r²SCAN barriers differed in VASP by 0.05 eV (root mean square; 6%). Against the RPA at the same structures, 36 barriers of defects with H were on average 12% lower in r²SCAN, and 7 to 8% in HSE06 and DD-PBE0, while HISS's scattered by 12%. For 24 of bare vacancies, the root mean square difference was 5% in HSE06 and DD-PBE0, 10% in r²SCAN and 14% in HISS.", "lab_check": "We found no measured barrier or rate that is known to be this defect's, so these values are unchecked. Models of films' anneals and transistors' drift that were built on like calculations have missed their tests against measurements.", "cell": {"atoms": "In36 Ga36 O108", "side_Å": 13.23, "film's_density_g/cm³": 6.02}, "site": "cell 6, site 76 (InGa2), an O that was chosen at random, apart from its cell's others", "charges": [{"charge": "+1", "start": {"vacant_O_site_in_the_perfect_film": {"its_metals_(and_how_many_O_each_has)": "Ga at 1.88 Å (5 O), Ga at 1.93 Å (5 O), In at 2.17 Å (5 O)", "Bader_charge_e": -1.31, "electron's_potential_energy_over_the_mean_at_O_eV": 0.34}, "hydrogen_is": "H on metal", "hydrogen": [{"nearest_O_Å": 2.453, "its_metals": "Ga at 1.65 Å (4 O), In at 2.12 Å (4 O)", "Bader_charge_e": -0.48}]}, "search": "36 relaxations at neighbouring places, 21 NEBs and 27 saddles", "ionising": "It can give electrons to the conduction band, as it becomes a hydroxyl. In r²SCAN the lowest such way found has its top 1.39 eV over the start. That is only an upper bound, and has no rate, since the band lies well over its true edge at this k-point.", "hops": [{"hop": "H moves among the metals", "saddles_on_the_way": 2, "H_moves_Å": [2.61], "film's_change": {"furthest_move": "Ga by 0.90 Å", "move_over_0.5_Å": "2 Ga, 2 In and 3 O", "bonds_broken": "3 In–O and 2 Ga–O", "bonds_made": "1 In–O and 1 Ga–O"}, "saddle": {"its_unstable_mode_moves_most": "H", "hydrogen": [{"nearest_O_Å": 2.296, "its_metals": "Ga at 1.75 Å (4 O), In at 2.24 Å (4 O)", "Bader_charge_e": -0.47}], "atoms_within_3.5_Å_of_the_moving_H_xyz": "H 0.00 0.00 0.00; Ga -1.59 0.71 0.16; In 0.44 0.66 2.10; O -1.70 -1.00 1.18; O -1.19 1.65 -1.47; O -0.80 2.11 1.17; O 2.06 -0.28 -1.53; Ga -0.94 -2.54 0.49; O 2.38 0.62 1.37; Ga 2.64 1.10 -0.40; O 0.89 -2.79 0.32; Ga 1.97 -2.00 -0.96; O 1.03 -1.22 2.89; Ga -0.58 1.04 -3.08; O 1.90 2.63 -1.05; In 0.08 3.43 -0.25", "imaginary_wavenumber_cm⁻¹": 160}, "end": {"hydrogen_is": "H on metal", "hydrogen": [{"nearest_O_Å": 2.421, "its_metals": "In at 1.85 Å (4 O), Ga at 2.16 Å (4 O)", "Bader_charge_e": -0.45}]}, "end_over_the_start_eV": {"r²SCAN": 0.65, "HSE06": 0.63, "DD-PBE0": 0.64, "HISS": 0.7, "HSE06, relaxed": 0.62}, "barrier_eV": {"r²SCAN": 0.92, "HSE06": 0.91, "DD-PBE0": 0.92, "HISS": 0.98, "HSE06, relaxed": 0.9}, "barrier's_range_across_methods": {"eV": 0.08, "percent_of_their_mean": 9}, "repeats": [{"method": "Exact exchange with RPA correlation in our DFT code, on r²SCAN's orbitals, with a screening cutoff of 200 eV and at the same k-point and structures. The program warns of so coarse a mesh, but in one InGaZnO₄ cell a 2×2×2 one moved a level and two barriers by under 0.01 eV (about 1% of a barrier).", "barrier_eV": 0.92}, {"method": "r²SCAN in VASP 6.6.1, with its usual PAW potentials (In_d, Ga_d, Zn, O and H), at 600 eV and at the same k-point and structures. Where a filled level lies within 0.5 eV of the conduction edge, the lower of a singlet and a triplet is taken. A charged cell's PBEsol start warns of BRMIX, as it begins from neutral atoms.", "barrier_eV": 0.93}], "zero-point_change_eV": -0.04, "other_saddles_that_slow_it": [{"over_r²SCAN's_highest_eV": {"r²SCAN": -0.03, "HSE06": -0.03, "DD-PBE0": -0.02, "HISS": 0.0}, "imaginary_wavenumber_cm⁻¹": 82, "zero-point_change_eV": -0.04, "prefactor_THz": {"100 °C": 46.0, "250 °C": 39.0, "400 °C": 36.0}}], "rates": {"100 °C": {"prefactor_THz": 42.0, "log10_of_the_rate_per_second": {"r²SCAN": 1.0, "HSE06": 1.2, "DD-PBE0": 1.1, "HISS": 0.1, "HSE06, relaxed": 1.3}, "range_in_decades": 1.2, "H's_rate_over_D's": 1.2}, "250 °C": {"prefactor_THz": 36.0, "log10_of_the_rate_per_second": {"r²SCAN": 4.5, "HSE06": 4.6, "DD-PBE0": 4.5, "HISS": 3.8, "HSE06, relaxed": 4.7}, "range_in_decades": 0.9, "H's_rate_over_D's": 1.1}, "400 °C": {"prefactor_THz": 33.0, "log10_of_the_rate_per_second": {"r²SCAN": 6.4, "HSE06": 6.5, "DD-PBE0": 6.4, "HISS": 5.9, "HSE06, relaxed": 6.6}, "range_in_decades": 0.7, "H's_rate_over_D's": 1.1}}, "notes": ["Its rates, and H's over D's (in r²SCAN), count the other saddle given too, while the barrier and the prefactor beside them are those of r²SCAN's highest alone. A height over it is from single points at both saddles, as the search left them, with spin tested only at a narrow gap. Relaxed HSE06 takes HSE06's."]}, {"hop": "from H on metal to a hydroxyl", "saddles_on_the_way": 1, "H_moves_Å": [2.34], "film's_change": {"furthest_move": "O by 0.59 Å", "move_over_0.5_Å": "1 O", "bonds_broken": "1 Ga–O"}, "saddle": {"its_unstable_mode_moves_most": "H", "hydrogen": [{"nearest_O_Å": 1.285, "next_O_Å": 2.49, "between_those_O_Å": 2.71, "nearest_O's_metals": "Ga at 1.80 Å (4 O), In at 2.21 Å (6 O), In at 2.25 Å (6 O)", "Bader_charge_e": 0.1}], "atoms_within_3.5_Å_of_the_moving_H_xyz": "H 0.00 0.00 0.00; O 0.46 1.12 -0.43; Ga -0.70 -0.39 1.45; Ga 0.85 0.44 -2.06; O 0.45 0.92 2.27; In -1.46 2.09 -0.90; O -0.13 -1.20 -2.54; O -2.38 0.34 -1.63; In 1.35 2.50 1.11; In -1.14 -2.62 -1.33; O -2.42 -0.20 2.07; O -0.30 -1.80 2.68; O -0.32 1.63 -2.89; O 3.19 -1.12 -0.16", "imaginary_wavenumber_cm⁻¹": 1205}, "end": {"hydrogen_is": "a hydroxyl", "hydrogen": [{"nearest_O_Å": 0.993, "next_O_Å": 1.62, "between_those_O_Å": 2.45, "nearest_O's_metals": "Ga at 1.81 Å (4 O), In at 2.29 Å (6 O), In at 2.36 Å (6 O)", "Bader_charge_e": 0.61}], "trapped_electrons": {"of_the_highest_filled_level": "Ga with 3 O has 29% (and gains 0.91 e), In with 4 O has 11% (and gains 0.27 e)", "closest_of_those_metals": "Ga–In at 2.94 Å, against 3.66 in the perfect film"}}, "end_over_the_start_eV": {"r²SCAN": 1.37, "HSE06": 1.35, "DD-PBE0": 1.37, "HISS": 1.53, "HSE06, relaxed": 1.35}, "barrier_eV": {"r²SCAN": 1.82, "HSE06": 1.86, "DD-PBE0": 1.89, "HISS": 2.0, "HSE06, relaxed": 1.87}, "barrier's_range_across_methods": {"eV": 0.19, "percent_of_their_mean": 10}, "zero-point_change_eV": -0.05, "rates": {"100 °C": {"prefactor_THz": 190.0, "log10_of_the_rate_per_second": {"r²SCAN": -10.3, "HSE06": -10.9, "DD-PBE0": -11.3, "HISS": -12.8, "HSE06, relaxed": -11.0}, "range_in_decades": 2.5, "H's_rate_over_D's": 3.2}, "250 °C": {"prefactor_THz": 83.0, "log10_of_the_rate_per_second": {"r²SCAN": -3.6, "HSE06": -4.0, "DD-PBE0": -4.3, "HISS": -5.4, "HSE06, relaxed": -4.1}, "range_in_decades": 1.8, "H's_rate_over_D's": 2.0}, "400 °C": {"prefactor_THz": 62.0, "log10_of_the_rate_per_second": {"r²SCAN": 0.2, "HSE06": -0.2, "DD-PBE0": -0.4, "HISS": -1.2, "HSE06, relaxed": -0.2}, "range_in_decades": 1.4, "H's_rate_over_D's": 1.7}}}, {"hop": "H moves among the metals", "saddles_on_the_way": 1, "H_moves_Å": [3.63], "film's_change": {"furthest_move": "In by 0.49 Å", "bonds_broken": "1 In–O and 1 Ga–O"}, "saddle": {"its_unstable_mode_moves_most": "H", "hydrogen": [{"nearest_O_Å": 2.079, "its_metals": "In at 1.78 Å (4 O), Ga at 2.11 Å (4 O), In at 2.29 Å (6 O)", "Bader_charge_e": -0.39}], "atoms_within_3.5_Å_of_the_moving_H_xyz": "H 0.00 0.00 0.00; In 0.42 -1.72 0.18; O -1.02 1.80 -0.19; Ga -1.96 0.43 0.67; O 1.84 -0.30 -1.06; O -1.53 -1.32 0.99; In 0.32 0.93 -2.07; O 1.73 1.65 1.42; Ga 2.55 1.23 -0.17; O 1.54 2.58 -1.07; O -0.28 -2.91 -1.42; In 0.30 3.19 0.69; Ga 1.23 1.06 3.09", "imaginary_wavenumber_cm⁻¹": 524}, "end": {"hydrogen_is": "H on metal", "hydrogen": [{"nearest_O_Å": 2.461, "its_metals": "In at 1.87 Å (5 O), In at 2.01 Å (4 O)", "Bader_charge_e": -0.46}]}, "end_over_the_start_eV": {"r²SCAN": 0.88, "HSE06": 0.85, "DD-PBE0": 0.85, "HISS": 0.89, "HSE06, relaxed": 0.83}, "barrier_eV": {"r²SCAN": 2.04, "HSE06": 2.03, "DD-PBE0": 2.05, "HISS": 2.19, "HSE06, relaxed": 2.01}, "barrier's_range_across_methods": {"eV": 0.18, "percent_of_their_mean": 9}, "zero-point_change_eV": -0.03, "rates": {"100 °C": {"prefactor_THz": 240.0, "log10_of_the_rate_per_second": {"r²SCAN": -13.2, "HSE06": -13.0, "DD-PBE0": -13.3, "HISS": -15.2, "HSE06, relaxed": -12.8}, "range_in_decades": 2.4, "H's_rate_over_D's": 1.4}, "250 °C": {"prefactor_THz": 230.0, "log10_of_the_rate_per_second": {"r²SCAN": -5.3, "HSE06": -5.2, "DD-PBE0": -5.4, "HISS": -6.8, "HSE06, relaxed": -5.0}, "range_in_decades": 1.7, "H's_rate_over_D's": 1.4}, "400 °C": {"prefactor_THz": 230.0, "log10_of_the_rate_per_second": {"r²SCAN": -0.9, "HSE06": -0.8, "DD-PBE0": -1.0, "HISS": -2.1, "HSE06, relaxed": -0.7}, "range_in_decades": 1.3, "H's_rate_over_D's": 1.4}}}, {"hop": "from H on metal to a hydroxyl", "saddles_on_the_way": 1, "H_moves_Å": [2.6], "film's_change": {"furthest_move": "Ga by 0.38 Å"}, "saddle": {"its_unstable_mode_moves_most": "H", "hydrogen": [{"nearest_O_Å": 1.38, "next_O_Å": 2.36, "between_those_O_Å": 3.34, "nearest_O's_metals": "Ga at 2.02 Å (4 O), Ga at 2.03 Å (5 O), In at 2.16 Å (5 O)", "its_metals": "Ga at 1.73 Å (4 O)", "Bader_charge_e": 0.02}], "atoms_within_3.5_Å_of_the_moving_H_xyz": "H 0.00 0.00 0.00; O -0.46 0.69 1.10; Ga 1.49 0.66 0.58; O -1.35 -1.38 -1.36; Ga -1.94 0.33 -1.61; In 0.65 -1.64 -1.91; O 1.68 -0.80 1.93; In -0.54 -0.95 2.50; O -0.61 1.35 -2.32; O 2.09 1.88 -0.84; O -2.82 1.03 -0.16; Ga -1.95 2.08 1.09; O -1.03 -2.72 1.40; O 1.46 -2.94 -0.46; Ga -2.01 -2.76 -0.28; In 0.35 3.06 -1.53; O 2.41 1.85 1.67", "imaginary_wavenumber_cm⁻¹": 1523}, "end": {"hydrogen_is": "a hydroxyl", "hydrogen": [{"nearest_O_Å": 0.981, "next_O_Å": 1.96, "between_those_O_Å": 2.92, "nearest_O's_metals": "Ga at 2.12 Å (4 O), Ga at 2.14 Å (5 O), In at 2.26 Å (5 O)", "Bader_charge_e": 0.58}], "trapped_electrons": {"of_the_highest_filled_level": "Ga with 4 O has 27% (and gains 0.78 e), In with 4 O has 12% (and gains 0.32 e)", "closest_of_those_metals": "Ga–In at 2.99 Å, against 3.66 in the perfect film"}}, "end_over_the_start_eV": {"r²SCAN": 0.79, "HSE06": 0.78, "DD-PBE0": 0.81, "HISS": 0.99, "HSE06, relaxed": 0.77}, "barrier_eV": {"r²SCAN": 2.07, "HSE06": 2.22, "DD-PBE0": 2.29, "HISS": 2.6, "HSE06, relaxed": 2.21}, "barrier's_range_across_methods": {"eV": 0.53, "percent_of_their_mean": 23}, "zero-point_change_eV": -0.09, "rates": {"100 °C": {"prefactor_THz": 7500.0, "log10_of_the_rate_per_second": {"r²SCAN": -12.1, "HSE06": -14.1, "DD-PBE0": -15.0, "HISS": -19.3, "HSE06, relaxed": -14.0}, "range_in_decades": 7.1, "H's_rate_over_D's": 9.2}, "250 °C": {"prefactor_THz": 940.0, "log10_of_the_rate_per_second": {"r²SCAN": -5.0, "HSE06": -6.4, "DD-PBE0": -7.1, "HISS": -10.1, "HSE06, relaxed": -6.3}, "range_in_decades": 5.1, "H's_rate_over_D's": 2.5}, "400 °C": {"prefactor_THz": 540.0, "log10_of_the_rate_per_second": {"r²SCAN": -0.8, "HSE06": -1.9, "DD-PBE0": -2.4, "HISS": -4.8, "HSE06, relaxed": -1.8}, "range_in_decades": 4.0, "H's_rate_over_D's": 1.9}}}]}], "note_on_the_runs": "A run of rough relaxations has up to four, with the time of all and the steps of the longest.", "run_times": ["rough r²SCAN relaxations of a search, in our DFT code, 9 runs (180 atoms): 424 to 830 s each on 8 vCPUs (AMD EPYC).", "rough r²SCAN bands, with their saddles and descents, in our DFT code, 21 runs (180 atoms): 241 to 2,801 s each on 8 vCPUs (AMD EPYC, Intel Xeon).", "r²SCAN saddle search and single point, in our DFT code, 5 runs (180 atoms): 334 to 522 s each on 8 vCPUs (AMD EPYC, Intel Xeon).", "single points in HSE06, DD-PBE0, HISS, with the search for lower states, in our DFT code, 2 runs (180 atoms): 50 to 83 s each on one H100.", "HSE06 saddle search and single point, in our DFT code (180 atoms): 35 s on one H100.", "r²SCAN relaxation and single point, in our DFT code, 4 runs (180 atoms): 281 to 322 s each on 8 vCPUs (AMD EPYC, Intel Xeon).", "HSE06 relaxation and single point, in our DFT code (180 atoms): 30 s on one H100.", "the whole cell's rough r²SCAN force constants, by finite differences, in our DFT code, 4 runs (180 atoms): 180 to 206 s each on one H200.", "the whole cell's rough r²SCAN force constants, by finite differences, in our DFT code, 2 runs (180 atoms): 206 to 229 s each on one H100.", "single points in HSE06, DD-PBE0, HISS, with the search for lower states, in our DFT code, 6 runs (180 atoms): 39 to 105 s each on one H200.", "HSE06 saddle search and single point, in our DFT code, 3 runs (180 atoms): 28 to 31 s each on one H200.", "HSE06 relaxation and single point, in our DFT code, 3 runs (180 atoms): 21 to 25 s each on one H200.", "single point with r²SCAN, then the RPA, in our DFT code (180 atoms): 97 s on one H200.", "single point with r²SCAN, then the RPA, in our DFT code (180 atoms): 327 s on one H100.", "single points in r²SCAN, HSE06, DD-PBE0, HISS, with the search for lower states, in our DFT code, 2 runs (180 atoms): 46 to 48 s each on one H100."]}